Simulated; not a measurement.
{"material": "P6₃mc CdSe(10-10) on Pnnm OsSb₂(101)", "family": "junctions of semiconductors and insulators", "design": {"substrate": "OsSb2", "film": "CdSe", "fit": 1}, "method": "One abrupt interface between two stoichiometric slabs in vacuum, at 0 K, with the film strained to the substrate. Indices are on the axes of each space group's standard setting. Each crystal was relaxed beforehand in r²SCAN+rVV10 in VASP. The learned potential PET-MAD ranked its faces and endings, and with D3 chose the arrangement, and but for magnetic metals and some other magnets set the film's thinning and inner displacements and each slab's far face, which DFT holds as they are. r²SCAN+rVV10 in our DFT code (PAW, 480 eV, dipole correction) relaxed up to 6 Å on each side of the interface, and the same atoms of each slab alone, for up to three pairs of endings. The values are those of the pair with the highest work of separation less the cost of its two cuts, which is the potential's less what the bare slabs gain in DFT. Band edges are those of the unstrained bulk crystals in HSE06, plus any spin–orbit shift from r²SCAN in VASP, lined up by the atoms' potentials in each slab's middle, and followed to the interface along any field there.", "check_against_measurements": {"summary": "The valence offsets were compared with published measurements on 103 pairs, whatever face was measured, and the conduction offsets on 40, many of them derived from measured gaps. They were 0.91 and 0.93 eV off (root mean square). Half of the valence offsets were within 0.38 eV, but 19 missed by over 1 eV, and the worst by 3.9 eV. Sorted afterwards, those with a face that is said to be made neutral by a partly filled plane, or with a warning of a field, did no better than predicting no change, and those with a gap of over 6 eV were about 1.2 eV off. The work and the dipole are unchecked. About a fifth of the library was added after this comparison: most of its magnets, ordered alloys and semimetals, every crystal of over 24 atoms, and those with Pr, Nd or a noble gas.", "properties": {"valence offset": {"bar": "missed, with a mean error in a change of 0.92 eV, against a bar of 0.35 and 1.76 for predicting no change", "least_change_taken_as_resolved": "0.95 eV"}, "conduction offset": {"bar": "missed, with a mean error in a change of 0.70 eV, against a bar of 0.35 and 1.42 for predicting no change", "least_change_taken_as_resolved": "0.95 eV"}}}, "warnings": ["Nothing tests how far the two crystals would react in time, or whether this interface could be grown. Other faces, endings or oxygen contents can give very different values."], "caution": "Some of these results are doubtful; see the notes after them.", "substrate": {"formula": "OsSb2", "space_group": "Pnnm", "lattice_lengths_A": [5.95, 6.703, 3.226], "face": "(101)", "cells_in_the_ending": 1, "outer_planes_before_relaxing": "Sb₂, Os₂ at 0.5 Å, Sb₂ at 1.0 Å, Sb₂ at 2.8 Å", "on_the_relaxed_bare_face": "each element's outermost atom lies at a depth of 0.0 Å for Sb and 0.6 Å for Os", "hse06_gap_eV": 0.88, "r2scan_rvv10_gap_without_spin_orbit_coupling_eV": 0.51, "spin_orbit_coupling_included": true, "bare_ionisation_energy_eV": 5.02, "bare_electron_affinity_eV": 4.13}, "film": {"formula": "CdSe", "space_group": "P6_3mc", "lattice_lengths_A": [4.328, 4.328, 7.049], "face": "(10-10)", "cells_in_the_ending": 1, "outer_planes_before_relaxing": "CdSe, CdSe at 1.2 Å", "on_the_relaxed_bare_face": "each element's outermost atom lies at a depth of 0.0 Å for Se and 0.8 Å for Cd", "note": "The lattice lengths are the unstrained crystal's, and the bare levels the strained film's.", "hse06_gap_eV": 1.46, "r2scan_rvv10_gap_without_spin_orbit_coupling_eV": 1.08, "spin_orbit_coupling_included": true, "bare_ionisation_energy_eV": 6.2, "bare_electron_affinity_eV": 4.74}, "fit": "3 cells of CdSe(10-10) on 2 of OsSb₂(101), with [0001] along [10-1], in 90.7 Å² and 168 atoms; the film is strained by +3.2% and −4.0% in the plane and +0.2% along its normal", "values": {"valence_offset_eV": -0.93, "conduction_offset_eV": -0.35, "work_of_separation_J_per_m2": 0.91, "shortest_distance_across_A": 2.67, "interface_dipole_eV": 0.26, "alignment": "staggered (type II), with the lower conduction edge in CdSe and the higher valence edge in OsSb₂"}, "standard_errors": {}, "definitions": {"valence_offset_eV": "The film's valence edge less the substrate's.", "conduction_offset_eV": "The film's conduction edge less the substrate's.", "work_of_separation_J_per_m2": "The energy to part the interface into two relaxed slabs, with the film still strained.", "shortest_distance_across_A": "The shortest distance between an atom of the substrate and one of the film.", "interface_dipole_eV": "How far joining raises the film's levels against the substrate's, from where a common vacuum level puts them."}, "search": ["the learned potential PET-MAD, with D3's dispersion, relaxed 32 placings, and has a work of separation of 0.96 J/m² for this one", "OsSb₂ ends, before relaxing and in one cell of its face, in Sb₂, Os₂ at 0.5 Å, Sb₂ at 1.0 Å, Sb₂ at 2.8 Å", "CdSe ends, before relaxing and in one cell of its face, in CdSe, CdSe at 1.2 Å"], "other_endings": [], "bonding": "shortest distance across 2.67 Å (Se–Os, the film's atom first); contacts within 1.17 times their covalent radii and 0.7 Å of both atoms' shortest: Se–Os 2.2 per nm² at 2.67 Å, Se–Sb 2.2 per nm² at 2.68–3.03 Å, Cd–Os 2.2 per nm² at 2.75–2.83 Å, Cd–Sb 4.4 per nm² at 2.90–3.30 Å", "structure": {"cell_A": [[0.0, 6.768, 0.0], [-13.406, 0.0, 0.0], [0.0, 0.0, 57.6]], "symbols": "Sb Sb Os Os Sb Sb Sb Sb Os Os Sb Sb Sb Sb Os Os Sb Sb Sb Sb Os Os Sb Sb Sb Sb Os Os Sb Sb Sb Sb Os Os Sb Sb Sb Sb Os Os Sb Sb Sb Sb Os Os Sb Sb Sb Sb Os Os Sb Sb Sb Sb Os Os Sb Sb Sb Sb Os Os Sb Sb Sb Sb Os Os Sb Sb Sb Sb Os Os Sb Sb Sb Sb Os Os Sb Sb Sb Sb Os Os Sb Sb Sb Sb Os Os Sb Sb Cd Se Cd Se Cd Se Cd Se Cd Se Cd Se Cd Se Cd Se Cd Se Cd Se Cd Se Cd Se Cd Se Cd Se Cd Se Cd Se Cd Se Cd Se Cd Se Cd Se Cd Se Cd Se Cd Se Cd Se Cd Se Cd Se Cd Se Cd Se Cd Se Cd Se Cd Se Cd Se Cd Se Cd Se Cd Se Cd Se", "substrate_atoms": 96, "positions_from_the_learned_potential_A": [[-4.33, 3.09, 7.21], [-5.72, 6.47, 7.21], [-6.62, 4.12, 7.79], [-3.44, 0.74, 7.79], [-2.38, 5.11, 7.96], [-0.97, 1.72, 7.96], [-4.3, 1.54, 10.04], [-5.75, 4.92, 10.04], [-6.72, 2.47, 10.52], [-3.34, 5.86, 10.52], [-2.4, 3.46, 10.99], [-0.95, 0.07, 10.99], [-4.3, 6.74, 12.83], [-5.76, 3.35, 12.83], [-6.7, 0.92, 13.35], [-3.35, 4.3, 13.35], [-2.4, 1.87, 13.86], [-0.95, 5.25, 13.86], [-4.3, 5.2, 15.67], [-5.76, 1.82, 15.67], [-6.7, 6.15, 16.18], [-3.35, 2.76, 16.18], [-2.4, 0.33, 16.7], [-0.95, 3.71, 16.7], [-4.3, 3.66, 18.5], [-5.76, 0.28, 18.5], [-6.7, 4.61, 19.02], [-3.35, 1.23, 19.02], [-2.4, 5.56, 19.53], [-0.95, 2.18, 19.53], [-4.3, 2.13, 21.34], [-5.76, 5.51, 21.34], [-6.7, 3.07, 21.85], [-3.35, 6.46, 21.85], [-2.4, 4.02, 22.37], [-0.95, 0.64, 22.37], [-4.29, 0.55, 24.21], [-5.76, 3.94, 24.21], [-6.68, 1.52, 24.68], [-3.36, 4.93, 24.69], [-2.41, 2.48, 25.18], [-0.95, 5.86, 25.22], [-4.35, 5.72, 27.22], [-5.72, 2.37, 27.15], [-6.81, 0.01, 27.49], [-3.26, 3.36, 27.44], [-2.41, 0.91, 28.07], [-0.96, 4.38, 28.01], [-11.04, 3.09, 7.21], [-12.43, 6.47, 7.21], [-13.32, 4.12, 7.79], [-10.14, 0.74, 7.79], [-9.08, 5.11, 7.96], [-7.68, 1.72, 7.96], [-11.01, 1.54, 10.04], [-12.45, 4.92, 10.04], [-0.02, 2.47, 10.52], [-10.04, 5.86, 10.52], [-9.11, 3.46, 10.99], [-7.65, 0.07, 10.99], [-11.0, 6.74, 12.83], [-12.46, 3.35, 12.83], [0.0, 0.92, 13.35], [-10.05, 4.3, 13.35], [-9.11, 1.87, 13.86], [-7.65, 5.25, 13.86], [-11.0, 5.2, 15.67], [-12.46, 1.82, 15.67], [0.0, 6.15, 16.18], [-10.05, 2.76, 16.18], [-9.11, 0.33, 16.7], [-7.65, 3.71, 16.7], [-11.0, 3.66, 18.5], [-12.46, 0.28, 18.5], [0.0, 4.61, 19.02], [-10.05, 1.23, 19.02], [-9.11, 5.56, 19.53], [-7.65, 2.18, 19.53], [-11.0, 2.13, 21.34], [-12.46, 5.51, 21.34], [0.0, 3.07, 21.85], [-10.05, 6.46, 21.85], [-9.11, 4.02, 22.37], [-7.65, 0.64, 22.37], [-11.0, 0.56, 24.18], [-12.47, 3.96, 24.18], [-0.01, 1.52, 24.68], [-10.06, 4.92, 24.66], [-9.1, 2.47, 25.15], [-7.65, 5.85, 25.21], [-11.0, 5.72, 27.09], [-12.48, 2.42, 27.05], [-13.37, 6.77, 27.54], [-10.05, 3.35, 27.39], [-9.19, 0.98, 27.87], [-7.68, 4.3, 28.06], [-2.91, 5.97, 49.58], [-2.91, 3.58, 50.39], [-0.68, 3.08, 49.07], [-0.67, 0.39, 48.95], [-5.14, 6.4, 46.41], [-5.14, 3.77, 46.48], [-2.91, 3.06, 45.23], [-2.91, 0.43, 45.25], [-2.91, 6.45, 42.72], [-2.91, 3.81, 42.7], [-0.68, 3.06, 41.48], [-0.68, 0.43, 41.5], [-5.15, 6.45, 38.96], [-5.14, 3.81, 38.94], [-2.91, 3.06, 37.72], [-2.91, 0.43, 37.74], [-2.91, 6.45, 35.21], [-2.91, 3.81, 35.19], [-0.66, 3.12, 33.86], [-0.67, 0.47, 34.06], [-5.19, 6.44, 31.55], [-5.09, 3.84, 31.63], [-2.99, 3.33, 30.18], [-2.88, 0.56, 30.65], [-7.38, 5.97, 49.58], [-7.38, 3.58, 50.39], [-5.14, 3.08, 49.07], [-5.14, 0.39, 48.95], [-9.61, 6.4, 46.41], [-9.61, 3.77, 46.48], [-7.38, 3.06, 45.23], [-7.38, 0.43, 45.25], [-7.38, 6.45, 42.72], [-7.38, 3.81, 42.7], [-5.14, 3.06, 41.48], [-5.14, 0.43, 41.5], [-9.61, 6.45, 38.96], [-9.61, 3.81, 38.94], [-7.38, 3.06, 37.72], [-7.38, 0.43, 37.74], [-7.38, 6.45, 35.21], [-7.38, 3.81, 35.19], [-5.14, 3.05, 34.1], [-5.15, 0.43, 34.05], [-9.79, 6.45, 31.1], [-9.61, 3.85, 31.62], [-7.33, 3.08, 30.54], [-7.23, 0.43, 30.08], [-11.84, 5.97, 49.58], [-11.85, 3.58, 50.39], [-9.61, 3.08, 49.07], [-9.61, 0.39, 48.95], [-0.68, 6.4, 46.41], [-0.68, 3.77, 46.48], [-11.85, 3.06, 45.23], [-11.85, 0.43, 45.25], [-11.85, 6.45, 42.72], [-11.85, 3.81, 42.7], [-9.61, 3.06, 41.48], [-9.61, 0.43, 41.5], [-0.68, 6.45, 38.96], [-0.67, 3.81, 38.94], [-11.85, 3.06, 37.72], [-11.85, 0.43, 37.74], [-11.85, 6.45, 35.21], [-11.85, 3.81, 35.19], [-9.63, 2.95, 34.09], [-9.63, 0.34, 33.78], [-0.63, 6.3, 31.63], [-0.48, 3.72, 31.25], [-11.38, 3.01, 29.88], [-12.26, 0.4, 29.93]], "relaxed_positions_A": [[-4.33, 3.09, 7.21], [-5.72, 6.47, 7.21], [-6.62, 4.12, 7.79], [-3.44, 0.74, 7.79], [-2.38, 5.11, 7.96], [-0.97, 1.72, 7.96], [-4.3, 1.54, 10.04], [-5.75, 4.92, 10.04], [-6.72, 2.47, 10.52], [-3.34, 5.86, 10.52], [-2.4, 3.46, 10.99], [-0.95, 0.07, 10.99], [-4.3, 6.74, 12.83], [-5.76, 3.35, 12.83], [-6.7, 0.92, 13.35], [-3.35, 4.3, 13.35], [-2.4, 1.87, 13.86], [-0.95, 5.25, 13.86], [-4.3, 5.2, 15.67], [-5.76, 1.82, 15.67], [-6.7, 6.15, 16.18], [-3.35, 2.76, 16.18], [-2.4, 0.33, 16.7], [-0.95, 3.71, 16.7], [-4.3, 3.66, 18.5], [-5.76, 0.28, 18.5], [-6.7, 4.61, 19.02], [-3.35, 1.23, 19.02], [-2.4, 5.56, 19.53], [-0.95, 2.18, 19.53], [-4.3, 2.13, 21.34], [-5.76, 5.51, 21.34], [-6.7, 3.07, 21.85], [-3.35, 6.46, 21.85], [-2.4, 4.02, 22.37], [-0.95, 0.64, 22.37], [-4.3, 0.56, 24.2], [-5.74, 3.94, 24.2], [-6.68, 1.53, 24.7], [-3.37, 4.93, 24.7], [-2.4, 2.47, 25.15], [-0.97, 5.88, 25.21], [-4.34, 5.71, 27.19], [-5.66, 2.3, 27.15], [-6.81, -0.0, 27.48], [-3.27, 3.35, 27.41], [-2.39, 0.91, 28.04], [-0.98, 4.36, 27.94], [-11.04, 3.09, 7.21], [-12.43, 6.47, 7.21], [-13.32, 4.12, 7.79], [-10.14, 0.74, 7.79], [-9.08, 5.11, 7.96], [-7.68, 1.72, 7.96], [-11.01, 1.54, 10.04], [-12.45, 4.92, 10.04], [-0.02, 2.47, 10.52], [-10.04, 5.86, 10.52], [-9.11, 3.46, 10.99], [-7.65, 0.07, 10.99], [-11.0, 6.74, 12.83], [-12.46, 3.35, 12.83], [0.0, 0.92, 13.35], [-10.05, 4.3, 13.35], [-9.11, 1.87, 13.86], [-7.65, 5.25, 13.86], [-11.0, 5.2, 15.67], [-12.46, 1.82, 15.67], [0.0, 6.15, 16.18], [-10.05, 2.76, 16.18], [-9.11, 0.33, 16.7], [-7.65, 3.71, 16.7], [-11.0, 3.66, 18.5], [-12.46, 0.28, 18.5], [0.0, 4.61, 19.02], [-10.05, 1.23, 19.02], [-9.11, 5.56, 19.53], [-7.65, 2.18, 19.53], [-11.0, 2.13, 21.34], [-12.46, 5.51, 21.34], [0.0, 3.07, 21.85], [-10.05, 6.46, 21.85], [-9.11, 4.02, 22.37], [-7.65, 0.64, 22.37], [-11.01, 0.56, 24.18], [-12.47, 3.96, 24.18], [0.0, 1.52, 24.69], [-10.07, 4.92, 24.69], [-9.09, 2.48, 25.1], [-7.65, 5.85, 25.16], [-11.05, 5.68, 27.1], [-12.46, 2.37, 27.04], [-13.37, 6.75, 27.55], [-10.02, 3.35, 27.4], [-9.19, 0.96, 27.78], [-7.7, 4.32, 27.95], [-2.91, 6.0, 49.55], [-2.91, 3.61, 50.37], [-0.68, 3.12, 49.04], [-0.68, 0.42, 48.92], [-5.15, 6.43, 46.38], [-5.15, 3.8, 46.45], [-2.91, 3.1, 45.2], [-2.91, 0.46, 45.23], [-2.92, 6.48, 42.69], [-2.91, 3.85, 42.67], [-0.68, 3.1, 41.45], [-0.68, 0.46, 41.47], [-5.15, 6.48, 38.94], [-5.15, 3.85, 38.91], [-2.91, 3.1, 37.69], [-2.91, 0.46, 37.72], [-2.92, 6.48, 35.18], [-2.91, 3.85, 35.16], [-0.67, 3.14, 33.83], [-0.67, 0.5, 34.04], [-5.19, 6.5, 31.51], [-5.13, 3.89, 31.57], [-2.98, 3.38, 30.15], [-2.89, 0.62, 30.66], [-7.38, 6.0, 49.55], [-7.38, 3.61, 50.37], [-5.15, 3.12, 49.04], [-5.15, 0.42, 48.92], [-9.62, 6.43, 46.38], [-9.62, 3.8, 46.45], [-7.38, 3.1, 45.2], [-7.38, 0.46, 45.23], [-7.38, 6.48, 42.69], [-7.38, 3.85, 42.67], [-5.15, 3.1, 41.45], [-5.15, 0.46, 41.47], [-9.62, 6.48, 38.94], [-9.62, 3.85, 38.91], [-7.38, 3.1, 37.69], [-7.38, 0.46, 37.72], [-7.38, 6.48, 35.18], [-7.38, 3.85, 35.16], [-5.14, 3.08, 34.06], [-5.16, 0.47, 34.03], [-9.84, 6.5, 31.09], [-9.56, 3.9, 31.59], [-7.33, 3.02, 30.52], [-7.28, 0.42, 30.07], [-11.85, 6.0, 49.55], [-11.85, 3.61, 50.37], [-9.62, 3.12, 49.04], [-9.62, 0.42, 48.92], [-0.68, 6.43, 46.38], [-0.68, 3.8, 46.45], [-11.85, 3.1, 45.2], [-11.85, 0.46, 45.23], [-11.85, 6.48, 42.69], [-11.85, 3.85, 42.67], [-9.62, 3.1, 41.45], [-9.62, 0.46, 41.47], [-0.68, 6.48, 38.94], [-0.68, 3.85, 38.91], [-11.85, 3.1, 37.69], [-11.85, 0.46, 37.72], [-11.85, 6.48, 35.18], [-11.85, 3.85, 35.16], [-9.63, 2.99, 34.06], [-9.64, 0.38, 33.78], [-0.64, 6.33, 31.6], [-0.45, 3.75, 31.24], [-11.4, 3.11, 29.86], [-12.25, 0.47, 29.92]], "largest_force_eV_per_A": 0.047}, "notes_on_the_results": {"warnings": ["Alone, the slab of OsSb₂ has states deep in its gap, as a face that isn't fully reconstructed does. Its bare levels, the dipole and the work may therefore be far from a real surface's, and so may the line-up where the crystals hardly bond."]}, "run_times": ["structure search with the learned potential PET-MAD and D3 (168 atoms): 215 s on 16 vCPUs (Intel Xeon).", "r²SCAN+rVV10 potentials and edges of a bulk crystal in our DFT code, 2 runs (4 to 6 atoms): 4 to 6 s each on 16 vCPUs (AMD EPYC).", "HSE06 band edges of a bulk crystal in our DFT code, 2 runs (4 to 6 atoms): 11 to 26 s each on 16 vCPUs (AMD EPYC, Intel Xeon).", "r²SCAN+rVV10 relaxation of a slab in our DFT code, 4 runs (72 to 168 atoms): 127 to 4,414 s each on 16 vCPUs (AMD EPYC, Intel Xeon).", "r²SCAN+rVV10 single point of a slab in our DFT code, 3 runs (72 to 168 atoms): 66 to 569 s each on 16 vCPUs (AMD EPYC)."]}